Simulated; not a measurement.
{"series": "Grain boundaries in TiC (rock salt): the misorientation of the (113) twin, on other planes through [1-10]", "what_changes": "the plane's inclination to (113)", "about": "These values are gathered from the members' own records, and the series may have further members that aren't given here. A pair of members is compared in the methods that have both. The methods disagree on it if two put it in opposite orders, each by more than any stated margin, and it's otherwise too close to tell if one is within that margin. Signs are counted likewise. A percentage is null where the mean size is within the margin. Agreement between methods doesn't show that they're right.", "quantities": [{"quantity": "the boundary's energy, in J/m²", "methods_and_checks": [{"for": ["0.0°, Σ11 (113)[1-10] symmetric tilt boundary"], "about": "DFT at 0 K in the DFT code, on the lowest form that a search with potentials found, but for any that was set aside. r²SCAN relaxed it, and PBEsol and RPBE are single points, scaled to their own bulk volumes. The boundary has the crystal's own composition. The parted faces keep the boundary's repeat, with no larger reconstruction, and may keep part of the boundary. A larger repeat or a further search may find a weaker cut. Our energies of conducting compounds' boundaries have no lab check, as we found no usable measurement."}, {"for": ["90°, Σ11 (332)[1-10] symmetric tilt boundary"], "about": "DFT at 0 K in the DFT code, on the lowest form that a search with potentials found, but for any that was set aside. r²SCAN relaxed it, and PBEsol and RPBE are single points, scaled to their own bulk volumes. The boundary has the crystal's own composition. The parted faces keep the boundary's repeat, or a small multiple of it, with no larger reconstruction, and may keep part of the boundary. A larger repeat or a further search may find a weaker cut. Our energies of conducting compounds' boundaries have no lab check, as we found no usable measurement."}], "members": [{"member": "0.0°, Σ11 (113)[1-10] symmetric tilt boundary", "r²SCAN": 1.408, "PBEsol": 1.311, "RPBE": 1.155}, {"member": "90°, Σ11 (332)[1-10] symmetric tilt boundary", "r²SCAN": 2.428, "PBEsol": 2.306, "RPBE": 2.032}], "agreement": {"margin": 0.02, "all methods": {"on_each_member's_sign": {"agree": 2, "disagree": 0}, "on_each_pair's_order": {"agree": 1, "disagree": 0}}, "PBEsol against r²SCAN": {"on_each_member's_sign": {"agree": 2, "disagree": 0}, "on_each_pair's_order": {"agree": 1, "disagree": 0}, "mean_difference": -0.109, "mean_absolute_difference_as_percent_of_the_mean_size": 5.7, "mean_absolute_difference_in_changes_between_members_as_percent_of_their_mean_size": 2.5}, "RPBE against r²SCAN": {"on_each_member's_sign": {"agree": 2, "disagree": 0}, "on_each_pair's_order": {"agree": 1, "disagree": 0}, "mean_difference": -0.324, "mean_absolute_difference_as_percent_of_the_mean_size": 16.9, "mean_absolute_difference_in_changes_between_members_as_percent_of_their_mean_size": 14.0}}}, {"quantity": "the work of separation, in J/m²", "methods_and_checks": [{"for": ["0.0°, Σ11 (113)[1-10] symmetric tilt boundary"], "about": "DFT at 0 K in the DFT code, on the lowest form that a search with potentials found, but for any that was set aside. r²SCAN relaxed it, and PBEsol and RPBE are single points, scaled to their own bulk volumes. The boundary has the crystal's own composition. The parted faces keep the boundary's repeat, with no larger reconstruction, and may keep part of the boundary. A larger repeat or a further search may find a weaker cut. Our energies of conducting compounds' boundaries have no lab check, as we found no usable measurement."}, {"for": ["90°, Σ11 (332)[1-10] symmetric tilt boundary"], "about": "DFT at 0 K in the DFT code, on the lowest form that a search with potentials found, but for any that was set aside. r²SCAN relaxed it, and PBEsol and RPBE are single points, scaled to their own bulk volumes. The boundary has the crystal's own composition. The parted faces keep the boundary's repeat, or a small multiple of it, with no larger reconstruction, and may keep part of the boundary. A larger repeat or a further search may find a weaker cut. Our energies of conducting compounds' boundaries have no lab check, as we found no usable measurement."}], "members": [{"member": "0.0°, Σ11 (113)[1-10] symmetric tilt boundary", "r²SCAN": 4.84, "PBEsol": 5.11, "RPBE": 3.99}, {"member": "90°, Σ11 (332)[1-10] symmetric tilt boundary", "r²SCAN": 4.44, "PBEsol": 4.75, "RPBE": 3.63}], "agreement": {"margin": 0.04, "all methods": {"on_each_member's_sign": {"agree": 2, "disagree": 0}, "on_each_pair's_order": {"agree": 1, "disagree": 0}}, "PBEsol against r²SCAN": {"on_each_member's_sign": {"agree": 2, "disagree": 0}, "on_each_pair's_order": {"agree": 1, "disagree": 0}, "mean_difference": 0.29, "mean_absolute_difference_as_percent_of_the_mean_size": 6.2, "mean_absolute_difference_in_changes_between_members_as_percent_of_their_mean_size": 10.0}, "RPBE against r²SCAN": {"on_each_member's_sign": {"agree": 2, "disagree": 0}, "on_each_pair's_order": {"agree": 1, "disagree": 0}, "mean_difference": -0.83, "mean_absolute_difference_as_percent_of_the_mean_size": 17.9, "mean_absolute_difference_in_changes_between_members_as_percent_of_their_mean_size": 10.0}}}, {"quantity": "the excess volume, in Å³/Å²", "methods_and_checks": [{"for": ["0.0°, Σ11 (113)[1-10] symmetric tilt boundary"], "about": "DFT at 0 K in the DFT code, on the lowest form that a search with potentials found, but for any that was set aside. r²SCAN relaxed it, and PBEsol and RPBE are single points, scaled to their own bulk volumes. The boundary has the crystal's own composition. The parted faces keep the boundary's repeat, with no larger reconstruction, and may keep part of the boundary. A larger repeat or a further search may find a weaker cut. Our energies of conducting compounds' boundaries have no lab check, as we found no usable measurement."}, {"for": ["90°, Σ11 (332)[1-10] symmetric tilt boundary"], "about": "DFT at 0 K in the DFT code, on the lowest form that a search with potentials found, but for any that was set aside. r²SCAN relaxed it, and PBEsol and RPBE are single points, scaled to their own bulk volumes. The boundary has the crystal's own composition. The parted faces keep the boundary's repeat, or a small multiple of it, with no larger reconstruction, and may keep part of the boundary. A larger repeat or a further search may find a weaker cut. Our energies of conducting compounds' boundaries have no lab check, as we found no usable measurement."}], "members": [{"member": "0.0°, Σ11 (113)[1-10] symmetric tilt boundary", "r²SCAN": 0.15}, {"member": "90°, Σ11 (332)[1-10] symmetric tilt boundary", "r²SCAN": 0.24}]}]}